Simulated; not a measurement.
{"material": "Pm-3m TlCl(110) on Pnma YF₃(010)", "family": "junctions of semiconductors and insulators", "design": {"substrate": "YF3", "film": "TlCl", "fit": 1}, "method": "One abrupt interface between two stoichiometric slabs in vacuum, at 0 K, with the film strained to the substrate. Indices are on the axes of each space group's standard setting. Each crystal was relaxed beforehand in r²SCAN+rVV10 in VASP. The learned potential PET-MAD ranked its faces and endings, and with D3 chose the arrangement, and but for magnetic metals and some other magnets set the film's thinning and inner displacements and each slab's far face, which DFT holds as they are. r²SCAN+rVV10 in our DFT code (PAW, 480 eV, dipole correction) relaxed up to 6 Å on each side of the interface, and the same atoms of each slab alone, for up to three pairs of endings. The values are those of the pair with the highest work of separation less the cost of its two cuts, which is the potential's less what the bare slabs gain in DFT. Band edges are those of the unstrained bulk crystals in HSE06, plus any spin–orbit shift, lined up by the atoms' potentials in each slab's middle, and followed to the interface along any field there. The spin–orbit shifts of TlCl are HSE06's own, on that build. They're how far the whole zone's edges move, against the mean potential, when the coupling is turned on. The spin–orbit shifts of YF₃ are from r²SCAN in VASP.", "check_against_measurements": {"summary": "The valence offsets were compared with published measurements on 103 pairs, whatever face was measured, and the conduction offsets on 40, many of them derived from measured gaps. They were 0.91 and 0.93 eV off (root mean square). Half of the valence offsets were within 0.38 eV, but 19 missed by over 1 eV, and the worst by 3.9 eV. Sorted afterwards, those with a face that is said to be made neutral by a partly filled plane, or with a warning of a field, did no better than predicting no change, and those with a gap of over 6 eV were about 1.2 eV off. The work and the dipole are unchecked. About a fifth of the library was added after this comparison: most of its magnets, ordered alloys and semimetals, every crystal of over 24 atoms, and those with Pr, Nd or a noble gas.", "properties": {"valence offset": {"bar": "missed, with a mean error in a change of 0.92 eV, against a bar of 0.35 and 1.76 for predicting no change", "least_change_taken_as_resolved": "0.95 eV"}, "conduction offset": {"bar": "missed, with a mean error in a change of 0.70 eV, against a bar of 0.35 and 1.42 for predicting no change", "least_change_taken_as_resolved": "0.95 eV"}}}, "warnings": ["Nothing tests how far the two crystals would react in time, or whether this interface could be grown. Other faces, endings or oxygen contents can give very different values."], "caution": "Some of these results are doubtful; see the notes after them.", "substrate": {"formula": "YF3", "space_group": "Pnma", "lattice_lengths_A": [6.37, 6.835, 4.34], "face": "(010)", "cells_in_the_ending": 1, "outer_planes_before_relaxing": "F₂, Y₂F₂ at 1.3 Å, F₂ at 2.6 Å", "on_the_relaxed_bare_face": "each element's outermost atom lies at a depth of 0.0 Å for F and 1.3 Å for Y", "hse06_gap_eV": 10.31, "r2scan_rvv10_gap_without_spin_orbit_coupling_eV": 8.72, "spin_orbit_coupling_included": true, "bare_ionisation_energy_eV": 10.79, "bare_electron_affinity_eV": 0.48}, "film": {"formula": "TlCl", "space_group": "Pm-3m", "lattice_lengths_A": [3.796, 3.796, 3.796], "face": "(110)", "cells_in_the_ending": 1, "outer_planes_before_relaxing": "TlCl, TlCl at 2.7 Å", "on_the_relaxed_bare_face": "each element's outermost atom lies at a depth of 0.0 Å for Tl and 0.0 Å for Cl", "note": "The lattice lengths are the unstrained crystal's, and the bare levels the strained film's.", "hse06_gap_eV": 2.22, "r2scan_rvv10_gap_without_spin_orbit_coupling_eV": 2.37, "spin_orbit_coupling_included": true, "bare_ionisation_energy_eV": 5.99, "bare_electron_affinity_eV": 3.77}, "fit": "4 cells of TlCl(110) on 3 of YF₃(010), with [001] along [101], in 82.9 Å² and 200 atoms; the film is strained by +2.8% and −1.0% in the plane and −0.6% along its normal", "values": {"valence_offset_eV": 4.33, "conduction_offset_eV": -3.76, "work_of_separation_J_per_m2": 0.32, "shortest_distance_across_A": 2.8, "interface_dipole_eV": -0.47, "alignment": "straddling (type I), with the lower conduction edge in TlCl and the higher valence edge in TlCl"}, "standard_errors": {}, "definitions": {"valence_offset_eV": "The film's valence edge less the substrate's.", "conduction_offset_eV": "The film's conduction edge less the substrate's.", "work_of_separation_J_per_m2": "The energy to part the interface into two relaxed slabs, with the film still strained.", "shortest_distance_across_A": "The shortest distance between an atom of the substrate and one of the film.", "interface_dipole_eV": "How far joining raises the film's levels against the substrate's, from where a common vacuum level puts them."}, "search": ["the learned potential PET-MAD, with D3's dispersion, relaxed 32 placings, and has a work of separation of 0.33 J/m² for this one", "YF₃ ends, before relaxing and in one cell of its face, in F₂, Y₂F₂ at 1.3 Å, F₂ at 2.6 Å", "TlCl ends, before relaxing and in one cell of its face, in TlCl, TlCl at 2.7 Å"], "other_endings": [], "bonding": "shortest distance across 2.80 Å (Tl–F, the film's atom first); contacts within 1.17 times their covalent radii and 0.7 Å of both atoms' shortest: Cl–Y 2.4 per nm² at 3.01–3.21 Å", "structure": {"cell_A": [[4.34, 6.37, 0.0], [-8.679, 6.37, 0.0], [0.0, 0.0, 51.2]], "symbols": "F F Y Y F F F F F F Y Y F F F F F F Y Y F F F F F F Y Y F F F F F F Y Y F F F F F F Y Y F F F F F F Y Y F F F F F F Y Y F F F F F F Y Y F F F F F F Y Y F F F F F F Y Y F F F F F F Y Y F F F F F F Y Y F F F F F F Y Y F F F F F F Y Y F F F F F F Y Y F F F F F F Y Y F F F F F F Y Y F F F F Tl Cl Tl Cl Tl Cl Tl Cl Tl Cl Tl Cl Tl Cl Tl Cl Tl Cl Tl Cl Tl Cl Tl Cl Tl Cl Tl Cl Tl Cl Tl Cl Tl Cl Tl Cl Tl Cl Tl Cl Tl Cl Tl Cl Tl Cl Tl Cl Tl Cl Tl Cl Tl Cl Tl Cl", "substrate_atoms": 144, "positions_from_the_learned_potential_A": [[-1.57, 10.56, 6.55], [-0.6, 7.38, 6.55], [-4.68, 5.56, 7.82], [-1.83, 8.74, 7.82], [-3.89, 9.69, 7.78], [-2.61, 6.5, 7.78], [-0.55, 7.42, 9.14], [-1.62, 10.61, 9.14], [-3.82, 11.7, 9.97], [-2.69, 8.51, 9.97], [-4.07, 7.21, 11.26], [-2.45, 10.39, 11.26], [-0.37, 9.42, 11.27], [-6.14, 6.23, 11.27], [-2.68, 8.5, 12.55], [-3.83, 11.68, 12.55], [-1.66, 10.61, 13.41], [-0.51, 7.43, 13.41], [-4.61, 5.54, 14.69], [-1.9, 8.72, 14.69], [-3.97, 9.69, 14.69], [-2.54, 6.5, 14.69], [-0.51, 7.43, 15.97], [-1.66, 10.61, 15.97], [-3.83, 11.68, 16.83], [-2.68, 8.5, 16.83], [-4.07, 7.2, 18.11], [-2.44, 10.39, 18.11], [-0.37, 9.42, 18.11], [-6.14, 6.24, 18.11], [-2.68, 8.5, 19.39], [-3.83, 11.68, 19.39], [-1.66, 10.61, 20.25], [-0.51, 7.43, 20.25], [-4.62, 5.53, 21.54], [-1.92, 8.73, 21.55], [-3.98, 9.68, 21.52], [-2.55, 6.51, 21.54], [-0.53, 7.43, 22.83], [-1.65, 10.59, 22.86], [-3.78, 11.66, 23.69], [-2.78, 8.53, 23.71], [-4.03, 7.17, 25.1], [-2.5, 10.35, 25.08], [-0.42, 9.44, 25.0], [-6.08, 6.19, 25.12], [-2.59, 8.42, 26.2], [-3.9, 11.81, 26.26], [2.77, 4.19, 6.55], [-4.94, 7.38, 6.55], [-4.68, 11.93, 7.82], [-6.17, 8.74, 7.82], [0.45, 3.32, 7.78], [-6.95, 6.5, 7.78], [-4.89, 7.42, 9.14], [2.72, 4.24, 9.14], [0.52, 5.33, 9.97], [-7.03, 8.51, 9.97], [0.27, 0.84, 11.26], [1.89, 4.02, 11.26], [-4.71, 9.42, 11.27], [2.54, 6.23, 11.27], [-7.02, 8.5, 12.55], [0.51, 5.31, 12.55], [2.68, 4.24, 13.41], [-4.85, 7.43, 13.41], [-4.61, 11.91, 14.69], [-6.24, 8.72, 14.69], [0.37, 3.32, 14.69], [-6.88, 6.5, 14.69], [-4.85, 7.43, 15.97], [2.68, 4.24, 15.97], [0.51, 5.31, 16.83], [-7.02, 8.5, 16.83], [0.27, 0.83, 18.11], [1.9, 4.02, 18.11], [-4.71, 9.42, 18.11], [2.54, 6.24, 18.11], [-7.02, 8.5, 19.39], [0.51, 5.31, 19.39], [2.68, 4.24, 20.25], [-4.85, 7.43, 20.25], [-4.6, 11.89, 21.52], [-6.23, 8.71, 21.52], [0.38, 3.32, 21.54], [-6.88, 6.49, 21.54], [-4.88, 7.4, 22.87], [2.71, 4.21, 22.85], [0.54, 5.31, 23.62], [-7.03, 8.49, 23.68], [0.3, 0.81, 24.91], [1.81, 4.0, 24.94], [-4.78, 9.44, 25.2], [2.58, 6.26, 24.95], [-7.17, 8.55, 26.25], [0.59, 5.38, 26.19], [-1.57, 4.19, 6.55], [-0.6, 1.01, 6.55], [-0.34, 5.56, 7.82], [-1.83, 2.38, 7.82], [-3.89, 3.32, 7.78], [1.73, 6.5, 7.78], [-0.55, 1.05, 9.14], [-1.62, 4.24, 9.14], [-3.82, 5.33, 9.97], [-2.69, 2.14, 9.97], [0.27, 7.21, 11.26], [-2.45, 4.02, 11.26], [-0.37, 3.05, 11.27], [-1.8, 6.23, 11.27], [-2.68, 2.13, 12.55], [-3.83, 5.31, 12.55], [-1.66, 4.24, 13.41], [-0.51, 1.06, 13.41], [-0.27, 5.54, 14.69], [-1.9, 2.35, 14.69], [-3.97, 3.32, 14.69], [1.8, 6.5, 14.69], [-0.51, 1.06, 15.97], [-1.66, 4.24, 15.97], [-3.83, 5.31, 16.83], [-2.68, 2.13, 16.83], [0.27, 7.2, 18.11], [-2.44, 4.02, 18.11], [-0.37, 3.05, 18.11], [-1.8, 6.24, 18.11], [-2.68, 2.13, 19.39], [-3.83, 5.31, 19.39], [-1.66, 4.24, 20.25], [-0.51, 1.06, 20.25], [-0.28, 5.54, 21.5], [-1.89, 2.34, 21.49], [-3.97, 3.32, 21.54], [1.81, 6.5, 21.53], [-0.5, 1.04, 22.8], [-1.67, 4.24, 22.78], [-3.8, 5.35, 23.71], [-2.69, 2.12, 23.62], [0.35, 7.2, 24.91], [-2.46, 4.01, 24.89], [-0.41, 3.06, 24.93], [-1.69, 6.22, 25.01], [-2.74, 2.22, 26.19], [-3.6, 5.25, 26.29], [-1.3, 6.94, 44.65], [1.96, 6.94, 44.6], [0.88, 5.36, 42.0], [-0.21, 8.53, 42.05], [-1.29, 6.94, 39.28], [1.96, 6.94, 39.28], [0.88, 5.35, 36.62], [-0.21, 8.53, 36.62], [-1.29, 6.94, 33.95], [1.96, 6.94, 33.95], [0.88, 5.26, 31.2], [-0.3, 8.54, 31.28], [-1.41, 6.77, 28.53], [1.9, 6.91, 28.8], [-5.63, 10.12, 44.65], [-2.38, 10.12, 44.6], [-3.46, 8.54, 42.0], [-4.55, 11.72, 42.05], [-5.63, 10.12, 39.28], [-2.38, 10.12, 39.28], [-3.46, 8.53, 36.62], [-4.55, 11.72, 36.62], [-5.63, 10.12, 33.95], [-2.38, 10.12, 33.95], [-3.51, 8.51, 31.24], [-4.52, 11.66, 31.26], [-5.35, 10.36, 28.48], [-2.24, 10.38, 28.41], [-3.47, 3.75, 44.65], [-0.21, 3.75, 44.6], [-1.29, 2.17, 42.0], [-2.38, 5.35, 42.05], [-3.46, 3.75, 39.28], [-0.21, 3.75, 39.28], [-1.29, 2.16, 36.62], [-2.38, 5.35, 36.62], [-3.46, 3.75, 33.95], [-0.21, 3.75, 33.95], [-1.3, 2.1, 31.23], [-2.45, 5.41, 31.21], [-3.44, 3.49, 28.64], [-0.31, 3.75, 28.73], [-7.8, 6.94, 44.65], [-4.55, 6.94, 44.6], [-5.63, 5.36, 42.0], [-6.72, 8.53, 42.05], [-7.8, 6.94, 39.28], [-4.55, 6.94, 39.28], [-5.63, 5.35, 36.62], [-6.72, 8.53, 36.62], [-7.8, 6.94, 33.95], [-4.55, 6.94, 33.95], [-5.65, 5.29, 31.15], [-6.67, 8.54, 31.27], [-7.68, 7.15, 28.66], [-4.66, 7.35, 28.17]], "relaxed_positions_A": [[-1.57, 10.56, 6.55], [-0.6, 7.38, 6.55], [-4.68, 5.56, 7.82], [-1.83, 8.74, 7.82], [-3.89, 9.69, 7.78], [-2.61, 6.5, 7.78], [-0.55, 7.42, 9.14], [-1.62, 10.61, 9.14], [-3.82, 11.7, 9.97], [-2.69, 8.51, 9.97], [-4.07, 7.21, 11.26], [-2.45, 10.39, 11.26], [-0.37, 9.42, 11.27], [-6.14, 6.23, 11.27], [-2.68, 8.5, 12.55], [-3.83, 11.68, 12.55], [-1.66, 10.61, 13.41], [-0.51, 7.43, 13.41], [-4.61, 5.54, 14.69], [-1.9, 8.72, 14.69], [-3.97, 9.69, 14.69], [-2.54, 6.5, 14.69], [-0.51, 7.43, 15.97], [-1.66, 10.61, 15.97], [-3.83, 11.68, 16.83], [-2.68, 8.5, 16.83], [-4.07, 7.2, 18.11], [-2.44, 10.39, 18.11], [-0.37, 9.42, 18.11], [-6.14, 6.24, 18.11], [-2.68, 8.5, 19.39], [-3.83, 11.68, 19.39], [-1.66, 10.61, 20.25], [-0.51, 7.43, 20.25], [-4.62, 5.54, 21.56], [-1.91, 8.74, 21.56], [-3.98, 9.69, 21.51], [-2.55, 6.52, 21.52], [-0.54, 7.43, 22.82], [-1.64, 10.6, 22.85], [-3.77, 11.66, 23.66], [-2.79, 8.53, 23.68], [-4.02, 7.16, 25.12], [-2.5, 10.35, 25.08], [-0.41, 9.44, 24.96], [-6.08, 6.19, 25.1], [-2.53, 8.4, 26.15], [-3.92, 11.8, 26.21], [2.77, 4.19, 6.55], [-4.94, 7.38, 6.55], [-4.68, 11.93, 7.82], [-6.17, 8.74, 7.82], [0.45, 3.32, 7.78], [-6.95, 6.5, 7.78], [-4.89, 7.42, 9.14], [2.72, 4.24, 9.14], [0.52, 5.33, 9.97], [-7.03, 8.51, 9.97], [0.27, 0.84, 11.26], [1.89, 4.02, 11.26], [-4.71, 9.42, 11.27], [2.54, 6.23, 11.27], [-7.02, 8.5, 12.55], [0.51, 5.31, 12.55], [2.68, 4.24, 13.41], [-4.85, 7.43, 13.41], [-4.61, 11.91, 14.69], [-6.24, 8.72, 14.69], [0.37, 3.32, 14.69], [-6.88, 6.5, 14.69], [-4.85, 7.43, 15.97], [2.68, 4.24, 15.97], [0.51, 5.31, 16.83], [-7.02, 8.5, 16.83], [0.27, 0.83, 18.11], [1.9, 4.02, 18.11], [-4.71, 9.42, 18.11], [2.54, 6.24, 18.11], [-7.02, 8.5, 19.39], [0.51, 5.31, 19.39], [2.68, 4.24, 20.25], [-4.85, 7.43, 20.25], [-4.61, 11.89, 21.52], [-6.22, 8.71, 21.53], [0.38, 3.33, 21.52], [-6.89, 6.5, 21.52], [-4.89, 7.41, 22.86], [2.72, 4.21, 22.84], [0.54, 5.31, 23.6], [-7.03, 8.49, 23.65], [0.31, 0.81, 24.89], [1.81, 4.0, 24.93], [-4.77, 9.42, 25.19], [2.57, 6.26, 24.92], [-7.17, 8.54, 26.21], [0.6, 5.38, 26.16], [-1.57, 4.19, 6.55], [-0.6, 1.01, 6.55], [-0.34, 5.56, 7.82], [-1.83, 2.38, 7.82], [-3.89, 3.32, 7.78], [1.73, 6.5, 7.78], [-0.55, 1.05, 9.14], [-1.62, 4.24, 9.14], [-3.82, 5.33, 9.97], [-2.69, 2.14, 9.97], [0.27, 7.21, 11.26], [-2.45, 4.02, 11.26], [-0.37, 3.05, 11.27], [-1.8, 6.23, 11.27], [-2.68, 2.13, 12.55], [-3.83, 5.31, 12.55], [-1.66, 4.24, 13.41], [-0.51, 1.06, 13.41], [-0.27, 5.54, 14.69], [-1.9, 2.35, 14.69], [-3.97, 3.32, 14.69], [1.8, 6.5, 14.69], [-0.51, 1.06, 15.97], [-1.66, 4.24, 15.97], [-3.83, 5.31, 16.83], [-2.68, 2.13, 16.83], [0.27, 7.2, 18.11], [-2.44, 4.02, 18.11], [-0.37, 3.05, 18.11], [-1.8, 6.24, 18.11], [-2.68, 2.13, 19.39], [-3.83, 5.31, 19.39], [-1.66, 4.24, 20.25], [-0.51, 1.06, 20.25], [-0.28, 5.55, 21.5], [-1.89, 2.35, 21.49], [-3.97, 3.33, 21.53], [1.8, 6.5, 21.52], [-0.5, 1.04, 22.79], [-1.66, 4.25, 22.77], [-3.8, 5.36, 23.69], [-2.7, 2.11, 23.6], [0.34, 7.19, 24.91], [-2.47, 3.99, 24.87], [-0.42, 3.06, 24.92], [-1.68, 6.19, 24.98], [-2.75, 2.2, 26.17], [-3.6, 5.23, 26.26], [-1.3, 6.92, 44.54], [1.95, 6.92, 44.49], [0.88, 5.34, 41.89], [-0.21, 8.51, 41.94], [-1.3, 6.92, 39.17], [1.96, 6.92, 39.17], [0.87, 5.33, 36.5], [-0.21, 8.51, 36.5], [-1.3, 6.92, 33.84], [1.96, 6.92, 33.84], [0.87, 5.23, 31.15], [-0.3, 8.53, 31.2], [-1.31, 6.66, 28.49], [1.87, 6.89, 28.76], [-5.64, 10.1, 44.54], [-2.39, 10.1, 44.49], [-3.46, 8.52, 41.89], [-4.55, 11.7, 41.94], [-5.63, 10.11, 39.17], [-2.38, 10.11, 39.17], [-3.46, 8.51, 36.5], [-4.55, 11.7, 36.5], [-5.63, 10.11, 33.84], [-2.38, 10.11, 33.84], [-3.48, 8.47, 31.11], [-4.5, 11.64, 31.16], [-5.32, 10.4, 28.43], [-2.22, 10.45, 28.28], [-3.47, 3.73, 44.54], [-0.22, 3.73, 44.49], [-1.29, 2.15, 41.89], [-2.38, 5.33, 41.94], [-3.46, 3.74, 39.17], [-0.21, 3.74, 39.17], [-1.3, 2.14, 36.5], [-2.38, 5.33, 36.5], [-3.46, 3.74, 33.84], [-0.21, 3.74, 33.84], [-1.3, 2.08, 31.17], [-2.46, 5.43, 31.09], [-3.48, 3.49, 28.59], [-0.35, 3.73, 28.64], [-7.81, 6.92, 44.54], [-4.56, 6.92, 44.49], [-5.63, 5.34, 41.89], [-6.72, 8.51, 41.94], [-7.8, 6.92, 39.17], [-4.55, 6.92, 39.17], [-5.63, 5.33, 36.5], [-6.72, 8.51, 36.5], [-7.8, 6.92, 33.84], [-4.55, 6.92, 33.84], [-5.66, 5.26, 31.14], [-6.65, 8.52, 31.16], [-7.62, 7.15, 28.6], [-4.66, 7.39, 28.05]], "largest_force_eV_per_A": 0.025}, "notes_on_the_results": {"warnings": ["The comparison with measurements had no search of the whole zone, and took every spin–orbit shift from r²SCAN, so it doesn't test how the edges of TlCl are found here."]}, "run_times": ["structure search with the learned potential PET-MAD and D3 (200 atoms): 408 s on 16 vCPUs (AMD EPYC).", "r²SCAN+rVV10 potentials and edges of a bulk crystal in our DFT code, 2 runs (2 to 16 atoms): 4 to 5 s each on 16 vCPUs (AMD EPYC).", "HSE06 band edges of a bulk crystal in our DFT code, 2 runs (2 to 16 atoms): 4 to 9 s each on 16 vCPUs (AMD EPYC, Intel Xeon).", "r²SCAN+rVV10 relaxation of a slab in our DFT code, 3 runs (56 to 200 atoms): 74 to 771 s each on 16 vCPUs (Intel Xeon).", "r²SCAN+rVV10 single point of a slab in our DFT code, 3 runs (56 to 200 atoms): 54 to 375 s each on 16 vCPUs (Intel Xeon).", "HSE06 band edges of YF₃, at listed points and over the zone, in our DFT code (16 atoms): 12 s on 16 vCPUs (AMD EPYC).", "HSE06 band edges of TlCl, at listed points and over the zone, in our DFT code (2 atoms): 6 s on 16 vCPUs (AMD EPYC).", "HSE06 band edges of TlCl over the zone, without and with spin–orbit coupling, each started from r²SCAN, in our DFT code (2 atoms): 19 s on 16 vCPUs (Intel Xeon)."]}